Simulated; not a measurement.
{"series": "Single impacts of Ar at 25 eV on amorphous Al₂O₃, along the normal, aimed at point 1 of an evenly scattered sequence", "what_changes": "the surface's ending or coverage, and with it the atoms at the aim", "about": "These values are gathered from the members' own records, and the series may have further members that aren't given here. A pair of members is compared in the methods that have both. The methods disagree on it if two put it in opposite orders, each by more than any stated margin, and it's otherwise too close to tell if one is within that margin. Signs are counted likewise. A percentage is null where the mean size is within the margin. Agreement between methods doesn't show that they're right.", "quantities": [{"quantity": "the share of its energy that the projectile takes away, in %", "methods_and_checks": ["Each value is from one trajectory of a neutral atom into a slab at rest, by Born–Oppenheimer dynamics in VASP in the functional that is named. It hasn't been checked against measurements. The periodic cells are small, which can change what leaves and the damage. Such cells were tested against much larger ones with Ar, on a learned potential. Where either cell lost an atom off its top, both lost as many in about 70%. The counts of broken bonds differed by 28% of their mean. Bonds are judged by distance."], "members": [{"member": "a rearranged form of amorphous Al₂O₃ with F", "note": "In r²SCAN: The Ar is reflected, and keeps 3.77 eV (15.1% of its energy). Nothing else leaves within 227 fs. No bond is left broken or new.", "r²SCAN": 15.1}, {"member": "bare amorphous Al₂O₃", "note": "In r²SCAN: The Ar is reflected, and keeps 1.69 eV (6.8% of its energy). Nothing else leaves within 242 fs. Once relaxed, atoms of the slab that have moved by over 1 Å: 2 Al and 3 O (the deepest began 4.1 Å beneath the host's top). The furthest move is 1.41 Å. Bonds between its remaining atoms that are broken: 5 Al–O. New ones: 7 Al–O (1.80 to 2.18 Å).", "r²SCAN": 6.8}]}, {"quantity": "the projectile's greatest depth beneath the top layer of Al atoms, in Å", "methods_and_checks": ["Each value is from one trajectory of a neutral atom into a slab at rest, by Born–Oppenheimer dynamics in VASP in the functional that is named. It hasn't been checked against measurements. That layer's height is the one above which the slab at rest has about one such atom per 30 Å²."], "members": [{"member": "a rearranged form of amorphous Al₂O₃ with F", "note": "Its highest Al, which is bonded to 3 O and 1 F, lies 0.9 Å above that layer, and its highest atom of any kind 2.3 Å.", "r²SCAN": -0.53}, {"member": "bare amorphous Al₂O₃", "note": "Its highest Al, which is bonded to 3 O, lies 0.8 Å above that layer, and its highest atom of any kind 1.3 Å.", "r²SCAN": -1.26}]}, {"quantity": "the greatest kinetic energy of any of the slab's atoms, in eV", "methods_and_checks": ["Each value is from one trajectory of a neutral atom into a slab at rest, by Born–Oppenheimer dynamics in VASP in the functional that is named. It hasn't been checked against measurements."], "members": [{"member": "a rearranged form of amorphous Al₂O₃ with F", "r²SCAN": 5.62}, {"member": "bare amorphous Al₂O₃", "r²SCAN": 6.29}]}, {"quantity": "the potential energy at the step with the greatest force on the projectile, in eV", "methods_and_checks": ["Single points in VASP on structures from one r²SCAN trajectory for each member, counted from the slab at rest and the projectile far away. All the methods share those structures, and what an impact leaves is partly chance, so their agreement doesn't make a jump between members a trend. No such energy has been checked against a measurement."], "members": [{"member": "a rearranged form of amorphous Al₂O₃ with F", "r²SCAN": 7.97, "r²SCAN+rVV10": 7.78, "PBEsol": 7.49, "RPBE": 8.49, "HSE06": 8.08}, {"member": "bare amorphous Al₂O₃", "r²SCAN": 13.51, "r²SCAN+rVV10": 13.35, "PBEsol": 13.12, "RPBE": 14.43}], "agreement": {"margin": 0.2, "all methods": {"on_each_member's_sign": {"agree": 2, "disagree": 0}, "on_each_pair's_order": {"agree": 1, "disagree": 0}}, "r²SCAN+rVV10 against r²SCAN": {"on_each_member's_sign": {"agree": 2, "disagree": 0}, "on_each_pair's_order": {"agree": 1, "disagree": 0}, "mean_difference": -0.175, "mean_absolute_difference_as_percent_of_the_mean_size": 1.6, "mean_absolute_difference_in_changes_between_members_as_percent_of_their_mean_size": 0.5}, "PBEsol against r²SCAN": {"on_each_member's_sign": {"agree": 2, "disagree": 0}, "on_each_pair's_order": {"agree": 1, "disagree": 0}, "mean_difference": -0.435, "mean_absolute_difference_as_percent_of_the_mean_size": 4.1, "mean_absolute_difference_in_changes_between_members_as_percent_of_their_mean_size": 1.6}, "RPBE against r²SCAN": {"on_each_member's_sign": {"agree": 2, "disagree": 0}, "on_each_pair's_order": {"agree": 1, "disagree": 0}, "mean_difference": 0.72, "mean_absolute_difference_as_percent_of_the_mean_size": 6.7, "mean_absolute_difference_in_changes_between_members_as_percent_of_their_mean_size": 7.2}}}]}